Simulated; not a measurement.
{"film": "amorphous In–W oxide (In:W = 14:1)", "defect": "an oxygen vacancy", "series": "Oxygen vacancies in amorphous In–W oxide (In:W = 14:1), from site to site", "method": "Plane-wave PAW DFT in our DFT code, at the one k-point (¼, ¼, ¼) and at the film's own fixed lattice. r²SCAN found the structures, with the middle of a smooth cutoff at 330 eV in the searches and then at 540 eV. HSE06, DD-PBE0 and HISS are single points at those structures, at 510 eV. DD-PBE0 has 1/ε∞ = 0.24 of exact exchange, by the film's calculated ε∞, and HISS is a double range-separated hybrid. An even number of electrons was relaxed without spin, and then tested for a lower magnetic state in r²SCAN, but in the hybrids' single points only at saddles with a narrow gap, and where W has about a fifth or more of r²SCAN's highest filled level. \"HSE06, relaxed\" is no single point, but has each structure converged again in HSE06. At each charge DFT relaxed starting structures about the site, and for a full shell that stayed there a learned potential proposed more. The lowest form at the site was taken, which needn't be the lowest in the cell. Where hops were searched, it then settled, step by step, into any lower minimum that it reaches with its electrons kept, either over less than 0.2 eV or, if that minimum is no hop away, by a way no higher than its lowest hop. Values are for the settled form unless they say otherwise. No search was made for single electrons on one or two W ions, which r²SCAN may not hold. A vacancy lies at that O site of the perfect film which is left over when all O are matched to those by the least movement, so it can move while trapped electrons stay on some of the same metals. An ionised one often settles at another site, and its main level then includes that move. Annealing, which wasn't done, would let an ionised one find lower sites and the glass close up further about it, and so raise its levels. Where no other start held two electrons, some moved metals or an O by 1 to 3 Å to make room for them, and how fast such a form arises is unknown. A hop moves an O or H by over 1.5 Å to another site, or changes what an H is bonded to. It keeps any trapped electrons at every minimum and saddle on its way, and in r²SCAN has a barrier back of at least 0.15 eV. Its barrier is r²SCAN's highest saddle over the start, with no zero-point energy or correction for images. Where it has several, those within 0.1 eV of that one were tested too, and some lower ones, as where its prefactor is large. Its rate adds the waiting time over any of them that lengthens the wait by a quarter or more in some method. An untested one may still be the slowest. A rate is along that one way, and counts no time in any minimum but the start. A hop's end may fall further. A single hop may be undone, so these aren't the activation energies of diffusion. Climbing-image nudged elastic bands (NEBs) ran towards the likeliest neighbouring minima. A saddle was sought at each hump, and any that converged was relaxed down both sides, until saddles, or NEBs with no hump, joined the two ends, or a few rounds had run. The lowest hops found are given, with each sort of end in turn. Rates are from harmonic transition-state theory with quantum modes and no thermal expansion, times Skodje and Truhlar's tunnelling factor for a parabolic barrier. A prefactor is one saddle's rate divided by exp(−barrier/kT), so it includes the zero-point energy, which the barrier leaves out. Every method's rate has r²SCAN's prefactor, in which any other mode within 15 cm⁻¹ of zero counts as 15. The modes are the whole cell's, at the lower cutoff. Structures and charges are r²SCAN's. A metal counts as bonded to O and to H within 2.65 and 2.45 Å for In and 2.55 and 2.25 Å for W. A bond to O is broken or made if it passes that by 0.15 Å on both sides. Coordinates are in Å from the O, the vacant site, the H or the middle of two H.", "film's_making": "The film is modelled by 6 cubic and periodic cells of 156 atoms, with no surface and no hydrogen of their own. They're fully oxidised (In at +3, W at +6), so no cation dopes them, and they have no carriers. A learned potential cooled each from a melt, at 30 K/ps from 1,900 to 700 K, at no pressure. Its cations began mixed at random, and cells so small can't show whether they would separate. 1 more of this film's cells was dropped for beginning to crystallise. r²SCAN relaxed the cells to zero pressure, though a cube keeps a shear stress, mostly of 1 to 2 GPa, and aged them: it put a vacancy (neutral, and +2) or a proton at each O, or a hydride beside each metal atom, relaxed, undid that and relaxed again, and kept forms that were over 0.04 eV lower with no O–O or metal–metal bond. A wider search can still find lower ones. A sputtered or ALD film isn't made so, and its structure may differ.", "known_errors": "A random sample of defects was repeated, across some tens of amorphous oxides of In or Sn with various other cations. At the same structures, 55 r²SCAN barriers differed in VASP by 0.04 eV (root mean square; 5% of their mean). Against the RPA at the same structures, 227 barriers differed by 14% of their mean in r²SCAN, 8% in HSE06, 7% in DD-PBE0 and 18% in HISS (root mean squares). On average r²SCAN's were 7% lower, and HISS's 7% higher. The following tests are of the same methods in amorphous In–Ga–Zn oxides, and not in this film. At 34 sites r²SCAN's search was repeated with twice the effort and another seed. Of their 50 lowest barriers, 37 stayed within 0.05 eV. The rest moved by a median of 24%, and three several-fold, mostly as the defect began in another form. At the full cutoff and with opposite finite differences, 12 hops' r²SCAN prefactors moved by 0.08 of a decade (root mean square; 20%), but the harmonic approximation itself wasn't tested. Converged again in cells eight times as large, in r²SCAN at the lower cutoff, 61 barriers moved by 0.10 eV (root mean square; 12% of their mean), and most where the defect rearranges the film widely. Nine more had saddles whose filled level lay over r²SCAN's conduction edge or within 0.3 eV of it, and at least four of those ionised. Even with their electrons kept at the defect, the nine fell by 25% on average (17% in HSE06 at those structures), and two by over 75%. ", "lab_check": "Nothing that this method gives for defects in this film has been checked against measurements. Against six measured amorphous oxides with Sn or Mg, HSE06's gaps were on average 31% too narrow, and HISS's and DD-PBE0's 12 and 15% off (root mean squares). What follows is of the same method in oxides of In, Ga and Zn alone. We found no measured barrier or rate that is known to be this defect's, so these values are unchecked. Models of films' anneals and transistors' drift that were built on like calculations have missed their tests against measurements.", "cell": {"atoms": "In56 W4 O96", "side_Å": 12.61, "film's_density_g/cm³": 7.04}, "site": "cell 5, site 79 (In3), an O that was chosen at random, apart from its cell's others", "charges": [{"charge": "+2", "start": {"vacant_O_site_in_the_perfect_film": {"its_metals_(and_how_many_O_each_has)": "In at 2.00 Å (6 O), In at 2.05 Å (6 O), In at 2.08 Å (5 O)", "Bader_charge_e": -1.26, "electron's_potential_energy_over_the_mean_at_O_eV": 0.45}}, "search": "11 relaxations at neighbouring places, 11 NEBs and 16 saddles", "hops": [{"hop": "the vacancy moves", "saddles_on_the_way": 1, "film's_change": {"furthest_move": "O by 1.84 Å", "move_over_0.5_Å": "1 O", "bonds_broken": "3 In–O", "bonds_made": "2 In–O"}, "saddle": {"its_unstable_mode_moves_most": "O", "moving_O's_metals": "In at 2.02 Å (5 O), In at 2.04 Å (5 O)", "atoms_within_3.5_Å_of_the_moving_O_xyz": "O 0.00 0.00 0.00; In 0.34 -1.98 -0.10; In -0.23 1.81 -0.91; O -1.76 -1.66 1.33; O 0.05 2.56 1.06; O 2.03 -1.62 -1.33; In 1.91 1.72 1.47; In -0.37 -1.04 2.84; O 1.62 1.71 -2.05; In -1.96 -0.40 -2.42; O -2.12 1.58 -1.76; O 1.06 -2.38 1.85", "imaginary_wavenumber_cm⁻¹": 165}, "end": {"metals_about_the_emptied_site": "In3"}, "end_over_the_start_eV": {"r²SCAN": -0.63, "HSE06": -0.77, "DD-PBE0": -0.76, "HISS": -0.96, "HSE06, relaxed": -0.77}, "barrier_eV": {"r²SCAN": 0.35, "HSE06": 0.28, "DD-PBE0": 0.29, "HISS": 0.21, "HSE06, relaxed": 0.29}, "barrier's_range_across_methods": {"eV": 0.14, "percent_of_their_mean": 48}, "zero-point_change_eV": 0.01, "rates": {"100 °C": {"prefactor_THz": 4.2, "log10_of_the_rate_per_second": {"r²SCAN": 7.9, "HSE06": 8.8, "DD-PBE0": 8.7, "HISS": 9.7, "HSE06, relaxed": 8.7}, "range_in_decades": 1.8}, "250 °C": {"prefactor_THz": 4.6, "log10_of_the_rate_per_second": {"r²SCAN": 9.3, "HSE06": 9.9, "DD-PBE0": 9.9, "HISS": 10.6, "HSE06, relaxed": 9.9}, "range_in_decades": 1.3}, "400 °C": {"prefactor_THz": 4.7, "log10_of_the_rate_per_second": {"r²SCAN": 10.1, "HSE06": 10.5, "DD-PBE0": 10.5, "HISS": 11.1, "HSE06, relaxed": 10.5}, "range_in_decades": 1.0}}}, {"hop": "the vacancy moves", "saddles_on_the_way": 1, "film's_change": {"furthest_move": "O by 1.58 Å", "move_over_0.5_Å": "3 O and 2 In", "bonds_broken": "3 In–O", "bonds_made": "2 In–O"}, "saddle": {"its_unstable_mode_moves_most": "O", "moving_O's_metals": "In at 2.09 Å (5 O), In at 2.13 Å (5 O), In at 2.63 Å (6 O)", "atoms_within_3.5_Å_of_the_moving_O_xyz": "O 0.00 0.00 0.00; In -1.98 0.58 0.35; In 1.93 -0.73 -0.53; In 1.55 0.50 2.07; O 2.31 1.39 0.22; O 0.92 -2.57 -0.02; In -0.42 0.70 -2.72; In -0.48 -2.27 1.65; O -2.42 0.66 -1.73; O 0.17 -0.71 3.08; O -1.67 2.71 0.61; O -2.04 -2.42 -0.80; O 2.72 -1.23 1.38; O -0.43 2.66 -2.05; In 1.35 2.96 -1.05; O -2.27 0.87 2.48", "imaginary_wavenumber_cm⁻¹": 168}, "end": {"metals_about_the_emptied_site": "In4"}, "end_over_the_start_eV": {"r²SCAN": -0.08, "HSE06": -0.06, "DD-PBE0": -0.06, "HISS": -0.02, "HSE06, relaxed": -0.07}, "barrier_eV": {"r²SCAN": 0.35, "HSE06": 0.41, "DD-PBE0": 0.4, "HISS": 0.48, "HSE06, relaxed": 0.4}, "barrier's_range_across_methods": {"eV": 0.12, "percent_of_their_mean": 30}, "zero-point_change_eV": -0.03, "rates": {"100 °C": {"prefactor_THz": 23.0, "log10_of_the_rate_per_second": {"r²SCAN": 8.6, "HSE06": 7.8, "DD-PBE0": 7.9, "HISS": 6.9, "HSE06, relaxed": 8.0}, "range_in_decades": 1.7}, "250 °C": {"prefactor_THz": 21.0, "log10_of_the_rate_per_second": {"r²SCAN": 9.9, "HSE06": 9.4, "DD-PBE0": 9.4, "HISS": 8.7, "HSE06, relaxed": 9.5}, "range_in_decades": 1.2}, "400 °C": {"prefactor_THz": 21.0, "log10_of_the_rate_per_second": {"r²SCAN": 10.7, "HSE06": 10.3, "DD-PBE0": 10.3, "HISS": 9.8, "HSE06, relaxed": 10.3}, "range_in_decades": 0.9}}}, {"hop": "the vacancy moves", "saddles_on_the_way": 1, "film's_change": {"furthest_move": "O by 2.21 Å", "move_over_0.5_Å": "2 O", "bonds_broken": "3 In–O", "bonds_made": "2 In–O"}, "saddle": {"its_unstable_mode_moves_most": "O", "moving_O's_metals": "In at 1.97 Å (5 O), In at 1.98 Å (5 O), In at 2.62 Å (6 O)", "atoms_within_3.5_Å_of_the_moving_O_xyz": "O 0.00 0.00 0.00; In -0.33 -1.04 -1.65; In 1.57 1.16 0.33; O -2.34 -1.07 -0.44; In -1.79 -1.02 1.62; O -1.72 1.10 1.90; O -0.02 -2.05 2.11; O 2.31 -0.41 1.77; In 1.94 -2.34 0.94; O 1.58 -1.03 -2.74; In -2.24 2.48 0.38", "imaginary_wavenumber_cm⁻¹": 113}, "end": {"metals_about_the_emptied_site": "In4"}, "end_over_the_start_eV": {"r²SCAN": 0.12, "HSE06": 0.01, "DD-PBE0": 0.02, "HISS": -0.04, "HSE06, relaxed": 0.01}, "barrier_eV": {"r²SCAN": 0.57, "HSE06": 0.45, "DD-PBE0": 0.45, "HISS": 0.38, "HSE06, relaxed": 0.44}, "barrier's_range_across_methods": {"eV": 0.19, "percent_of_their_mean": 42}, "zero-point_change_eV": 0.02, "rates": {"100 °C": {"prefactor_THz": 2.5, "log10_of_the_rate_per_second": {"r²SCAN": 4.7, "HSE06": 6.4, "DD-PBE0": 6.3, "HISS": 7.3, "HSE06, relaxed": 6.5}, "range_in_decades": 2.6}, "250 °C": {"prefactor_THz": 2.9, "log10_of_the_rate_per_second": {"r²SCAN": 7.0, "HSE06": 8.2, "DD-PBE0": 8.1, "HISS": 8.8, "HSE06, relaxed": 8.3}, "range_in_decades": 1.9}, "400 °C": {"prefactor_THz": 3.1, "log10_of_the_rate_per_second": {"r²SCAN": 8.2, "HSE06": 9.1, "DD-PBE0": 9.1, "HISS": 9.7, "HSE06, relaxed": 9.2}, "range_in_decades": 1.4}}}]}, {"charge": "0", "start": {"vacant_O_site_in_the_perfect_film": {"its_metals_(and_how_many_O_each_has)": "In at 2.00 Å (6 O), In at 2.05 Å (6 O), In at 2.08 Å (5 O)", "Bader_charge_e": -1.26, "electron's_potential_energy_over_the_mean_at_O_eV": 0.45}, "trapped_electrons": {"of_the_highest_filled_level": "In with 5 O has 17% (and gains 0.57 e), In with 5 O has 14% (and gains 0.43 e)", "closest_of_those_metals": "In–In at 3.00 Å, against 3.75 in the perfect film"}}, "search": "12 relaxations at neighbouring places, 9 NEBs and 9 saddles", "ionising": "It can give electrons to the conduction band. In r²SCAN the lowest such way found has its top 0.84 eV over the start. That is only an upper bound, and has no rate, since the band lies well over its true edge at this k-point. That way is lower than any hop that was found at this charge, so in r²SCAN it would probably ionise first.", "hops": [{"hop": "the vacancy moves", "saddles_on_the_way": 1, "film's_change": {"furthest_move": "O by 2.68 Å", "move_over_0.5_Å": "4 O and 1 In", "bonds_broken": "4 In–O", "bonds_made": "5 In–O"}, "saddle": {"its_unstable_mode_moves_most": "O", "moving_O's_metals": "In at 2.01 Å (5 O), In at 2.17 Å (5 O), In at 2.23 Å (6 O)", "atoms_within_3.5_Å_of_the_moving_O_xyz": "O 0.00 0.00 0.00; In 0.15 0.87 -1.80; In -1.32 0.55 1.63; In 1.99 -0.56 0.83; O 0.34 -0.42 2.45; In -2.07 -1.05 -1.39; O -0.27 -1.07 -2.63; O -1.61 -2.40 0.31; O -0.19 2.79 -0.91; O 1.33 -2.59 1.15; O 2.51 1.44 1.20; In 1.68 2.99 0.01; O -1.28 2.67 1.79", "imaginary_wavenumber_cm⁻¹": 66}, "end": {"trapped_electrons": {"of_the_highest_filled_level": "In with 5 O has 16% (and gains 0.61 e), In with 5 O has 11% (and gains 0.33 e)", "closest_of_those_metals": "In–In at 2.99 Å, against 3.21 in the perfect film"}, "metals_about_the_emptied_site": "In4"}, "end_over_the_start_eV": {"r²SCAN": 1.8, "HSE06": 1.86, "DD-PBE0": 1.86, "HISS": 2.04}, "barrier_eV": {"r²SCAN": 2.01, "HSE06": 2.1, "DD-PBE0": 2.14, "HISS": 2.44}, "barrier's_range_across_methods": {"eV": 0.42, "percent_of_their_mean": 19}, "zero-point_change_eV": -0.03, "rates": {"100 °C": {"prefactor_THz": 100.0, "log10_of_the_rate_per_second": {"DD-PBE0": -14.9}}, "250 °C": {"prefactor_THz": 96.0, "log10_of_the_rate_per_second": {"DD-PBE0": -6.6}}, "400 °C": {"prefactor_THz": 93.0, "log10_of_the_rate_per_second": {"DD-PBE0": -2.0}}}, "notes": ["At the saddle, in r²SCAN, HSE06, HISS and relaxed HSE06, the highest filled level lies over the conduction edge or within 0.3 eV of it, so in a larger cell the band may take its electrons.", "At the saddle, the program warns of gap_may_close in relaxed HSE06.", "At the end, in r²SCAN, the highest filled level lies over the conduction edge or within 0.3 eV of it, so in a larger cell the band may take its electrons."]}], "notes": ["The search went on past any minimum in which its electrons stayed on the same two metals, or in the same lone pair of a Sn, Sb or Ge, and counted that as its own site.", "At the start, in r²SCAN, the highest filled level lies over the conduction edge or within 0.3 eV of it, so in a larger cell the band may take its electrons.", "At the start, relaxing in HSE06 led to another structure, with a move of 0.5 Å, so that has no value."]}], "note_on_the_runs": "A run of rough relaxations has up to four, with the time of all and the steps of the longest.", "run_times": ["rough r²SCAN relaxations of a search, in our DFT code, 6 runs (155 atoms): 380 to 1,634 s each on 4 vCPUs (AMD EPYC, Intel Xeon).", "rough r²SCAN bands, with their saddles and descents, in our DFT code, 20 runs (155 atoms): 469 to 3,706 s each on 4 vCPUs (AMD EPYC, Intel Xeon).", "r²SCAN saddle search and single point, in our DFT code, 5 runs (155 atoms): 277 to 939 s each on 8 vCPUs (AMD EPYC, Intel Xeon).", "single points in HSE06, DD-PBE0, HISS, with the search for lower states, in our DFT code, 8 runs (155 atoms): 42 to 130 s each on one H100.", "HSE06 saddle search and single point, in our DFT code, 4 runs (155 atoms): 30 to 60 s each on one H100.", "r²SCAN relaxation and single point, in our DFT code, 4 runs (155 atoms): 240 to 269 s each on 8 vCPUs (AMD EPYC).", "HSE06 relaxation and single point, in our DFT code, 4 runs (155 atoms): 22 to 31 s each on one H100.", "the whole cell's rough r²SCAN force constants, by finite differences, in our DFT code, 6 runs (155 atoms): 167 to 272 s each on one H100."]}